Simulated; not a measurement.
{"material": "amorphous Si₇₁La₂₉ oxynitride with 28% N", "family": "silicate, aluminate and oxynitride glasses", "design": {"Al": 0, "Mg": 0, "Sr": 0, "La": 29, "Y": 0, "Sc": 0, "Ta": 0, "Ti": 0, "nitrogen": 28}, "nominal_atomic_percent": {"Si": 27.02, "La": 11.04, "O": 44.59, "N": 17.34}, "method": "One small cell of this glass, which a learned potential quenched from the melt. r²SCAN in the DFT code relaxed the atoms without spin, in a cell whose volume the potential had set, and HSE06 was run on the result. A gap lies between a cell's highest filled and lowest empty levels at Γ, so tail and defect states count. The formation energy is from the elements' crystals and O₂ and N₂ molecules, with no correction. The quench is many orders of magnitude faster than any real melt's, and the glass has no hydrogen or pores, so a deposited film may be denser or lighter. This composition may crystallise, unmix or lose nitrogen when it is really melted.", "check_against_measurements": "None of these values has been checked against measurements.", "atoms_in_the_cell": {"La": 8, "N": 14, "O": 35, "Si": 22}, "shows_crystalline_order": false, "formation_energy_ev_per_atom": -2.562, "r2scan_gap_ev": 3.598, "hse06_gap_ev": 4.759, "relaxation": {"converged": true, "steps": 15, "energy_change_ev": -0.278, "largest_force_left_ev_per_angstrom": 0.029}, "structure_from_the_learned_potential": {"cubic_cell_side_angstrom": 10.286, "positions_angstrom": {"La": [[10.08, 0.07, 6.37], [4.594, 7.127, 0.035], [0.822, 3.97, 7.147], [9.384, 5.755, 9.586], [2.282, 5.638, 2.976], [2.697, 1.864, 3.317], [5.504, 10.058, 6.369], [7.958, 9.696, 9.636]], "N": [[3.277, 2.951, 8.589], [4.478, 4.751, 6.887], [3.38, 9.355, 0.172], [4.208, 2.047, 6.045], [1.462, 7.849, 3.965], [9.25, 9.436, 3.523], [7.266, 0.557, 1.952], [8.089, 4.084, 3.383], [6.179, 8.297, 1.566], [8.868, 3.681, 0.699], [3.261, 3.216, 1.162], [0.599, 3.287, 2.586], [6.087, 3.203, 1.518], [3.361, 7.025, 8.096]], "O": [[7.404, 2.987, 5.822], [0.629, 6.245, 7.655], [1.59, 8.478, 6.649], [7.936, 7.114, 3.251], [3.793, 0.392, 8.074], [5.382, 1.035, 10.243], [7.136, 5.651, 1.227], [5.668, 9.196, 8.862], [1.168, 8.096, 9.387], [1.579, 1.592, 6.941], [2.986, 3.914, 4.576], [1.264, 0.256, 3.922], [10.232, 3.897, 5.116], [7.46, 5.592, 5.611], [4.892, 4.7, 9.782], [6.598, 9.295, 4.077], [3.314, 6.724, 5.409], [4.446, 5.492, 1.942], [5.67, 7.266, 6.549], [1.404, 4.629, 9.673], [6.206, 3.141, 8.216], [4.932, 0.6, 2.498], [9.678, 1.118, 1.462], [3.672, 9.328, 5.219], [5.548, 4.075, 4.478], [7.811, 6.69, 8.087], [1.027, 2.246, 10.275], [8.056, 8.116, 5.781], [9.059, 1.726, 3.974], [0.958, 9.189, 1.587], [7.547, 1.013, 7.444], [2.433, 7.07, 1.124], [8.939, 3.395, 7.917], [8.634, 7.644, 0.608], [9.537, 9.62, 8.249]], "Si": [[7.284, 6.836, 6.598], [7.573, 2.656, 7.418], [2.282, 3.301, 10.041], [4.211, 6.45, 6.782], [8.802, 0.671, 2.75], [3.15, 1.734, 7.351], [4.459, 10.131, 9.503], [4.67, 4.131, 1.111], [4.755, 3.869, 8.353], [4.325, 3.67, 5.503], [2.513, 8.204, 5.242], [9.627, 3.314, 3.754], [1.973, 8.509, 0.499], [1.72, 7.423, 7.978], [7.14, 4.22, 4.805], [10.173, 2.685, 1.123], [8.042, 8.424, 4.17], [7.603, 4.104, 1.718], [5.916, 1.53, 1.423], [7.483, 7.203, 1.671], [6.111, 9.657, 2.531], [0.731, 9.158, 3.213]]}}, "structure_relaxed_by_dft": {"cubic_cell_side_angstrom": 10.286, "positions_angstrom": {"La": [[10.039, 0.299, 6.366], [4.64, 7.154, 10.262], [1.092, 4.22, 7.055], [9.285, 5.642, 9.499], [2.334, 5.633, 2.87], [2.626, 1.856, 3.243], [5.349, 9.949, 6.319], [8.119, 9.636, 9.508]], "N": [[3.315, 2.928, 8.646], [4.404, 4.722, 6.896], [3.505, 9.354, 0.217], [4.186, 2.017, 6.099], [1.427, 7.794, 3.905], [9.229, 9.378, 3.463], [7.248, 0.565, 1.947], [8.104, 4.041, 3.438], [6.199, 8.265, 1.567], [8.861, 3.6, 0.729], [3.23, 3.32, 1.188], [0.572, 3.236, 2.63], [6.068, 3.217, 1.551], [3.298, 7.055, 8.085]], "O": [[7.471, 2.944, 5.897], [0.567, 6.39, 7.706], [1.579, 8.542, 6.601], [7.934, 7.061, 3.265], [3.738, 0.352, 8.086], [5.372, 1.109, 10.224], [7.203, 5.616, 1.238], [5.714, 9.28, 8.792], [1.225, 8.341, 9.363], [1.552, 1.67, 7.041], [2.978, 3.886, 4.582], [1.244, 0.219, 3.968], [10.22, 3.656, 5.23], [7.398, 5.527, 5.684], [4.899, 4.711, 9.771], [6.591, 9.309, 4.056], [3.18, 6.641, 5.421], [4.503, 5.546, 1.911], [5.566, 7.239, 6.492], [1.381, 4.588, 9.584], [6.266, 3.201, 8.219], [4.909, 0.569, 2.46], [9.692, 1.051, 1.466], [3.653, 9.212, 5.137], [5.56, 3.962, 4.517], [7.605, 6.752, 8.129], [1.071, 2.214, 0.073], [7.958, 8.071, 5.758], [9.031, 1.646, 3.97], [1.05, 9.251, 1.605], [8.031, 1.252, 7.738], [2.447, 7.09, 1.03], [8.958, 3.813, 7.936], [8.663, 7.619, 0.628], [9.436, 9.299, 7.932]], "Si": [[7.184, 6.828, 6.603], [7.73, 2.831, 7.519], [2.267, 3.309, 10.054], [4.118, 6.425, 6.779], [8.778, 0.621, 2.727], [3.125, 1.73, 7.414], [4.511, 10.169, 9.493], [4.681, 4.166, 1.097], [4.779, 3.846, 8.365], [4.305, 3.618, 5.513], [2.431, 8.141, 5.212], [9.624, 3.228, 3.815], [2.039, 8.582, 0.49], [1.67, 7.566, 7.98], [7.143, 4.152, 4.863], [10.177, 2.625, 1.156], [8.01, 8.392, 4.159], [7.623, 4.072, 1.761], [5.911, 1.537, 1.42], [7.512, 7.182, 1.679], [6.104, 9.64, 2.496], [0.722, 9.147, 3.21]]}}, "run_times": ["a learned potential's quench at 7 K/ps in LAMMPS, 4 melts to a run, 4 runs (399 to 402 atoms): 2,956 to 4,555 s each on 4 vCPUs (AMD EPYC, Intel Xeon).", "a learned potential's quench of 6 small cells in LAMMPS (79 atoms): 236 s on 4 vCPUs (AMD EPYC).", "r²SCAN relaxation, 6 runs (79 to 84 atoms): 36 to 100 s each on 16 vCPUs (AMD EPYC, Intel Xeon).", "r²SCAN single point, 6 runs (79 to 84 atoms): 7 to 16 s each on 16 vCPUs (AMD EPYC).", "HSE06 single point, 6 runs (79 to 84 atoms): 17 to 37 s each on 16 vCPUs (AMD EPYC, Intel Xeon)."]}